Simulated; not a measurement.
{"material": "I4₁/amd YSi₂(001) on R3m BaTiO₃(11-20)", "family": "metals on semiconductors and insulators", "design": {"substrate": "BaTiO3 R3m", "film": "YSi2", "fit": 1}, "method": "One abrupt interface between two stoichiometric slabs in vacuum, at 0 K, with the film strained to the substrate. Indices are on the axes of each space group's standard setting. Each crystal was relaxed beforehand in r²SCAN+rVV10 in VASP. The learned potential PET-MAD ranked its faces and endings, and with D3 chose the arrangement, and but for magnetic metals and some other magnets set the film's thinning and inner displacements and each slab's far face, which DFT holds as they are. r²SCAN+rVV10 in our DFT code (PAW, 480 eV, dipole correction) relaxed up to 6 Å on each side of the interface, and the same atoms of each slab alone, for up to three pairs of endings. The values are those of the pair with the highest work of separation less the cost of its two cuts, which is the potential's less what the bare slabs gain in DFT. Band edges are those of the unstrained bulk crystals in HSE06, plus any spin–orbit shift from r²SCAN in VASP, lined up by the atoms' potentials in each slab's middle, and followed to the interface along any field there.", "check_against_measurements": {"summary": "The barriers were compared with published measurements on 249 pairs, whatever face was measured and with a pair's two barriers related by its measured gap, and were 0.45 eV off for electrons and 0.53 for holes (root mean square), with the largest misses on wide gaps. Their differences between two substrates under one metal beat predicting none, though for electrons only narrowly without the gaps of over 5 eV, but those between two metals on one substrate didn't: they were 0.44 eV off against 0.38, though 70% of those measured at 0.2 eV or more had the right sign. The works were compared with those of 62 pairs, mostly from liquid drops on ceramics or glass and then raised by 28% (the median by which the solid metals' calculated surface energies exceed their liquids' measured surface tensions), and were 0.76 J/m² too high on average, most of all on nitrides, SiC and diamond, and their differences were worse than predicting none (1.04 against 0.54 J/m²). The dipole is unchecked. Where two metals' barriers were calculated to differ by 0.65 eV or more, the measured difference was typically a third of that, so a ranking of metals is the calculation's, and may not hold in real contacts. The 25 electron barriers that were calculated at 0.6 eV or less, with 1.5 eV or more for holes, were 0.5 eV too low on average. About a fifth of the library was added after this comparison: most of its magnets, ordered alloys and semimetals, every crystal of over 24 atoms, and those with Pr, Nd or a noble gas. Eleven electron barriers with those metals, seven of them Cr's, were then 0.77 eV off, or 0.43 without Cr on BN, which was 2.2 eV too low. Three more were stopped unfinished.", "properties": {"electron barrier": {"bar": "missed, with an error in a change of substrate of 0.63 eV, against a bar of 0.40 and 1.31 for predicting no change", "least_change_taken_as_resolved": "0.65 eV"}, "hole barrier": {"bar": "missed, with an error in a change of substrate of 0.80 eV, against a bar of 0.40 and 1.71 for predicting no change", "least_change_taken_as_resolved": "0.8 eV"}}, "failed": {"a barrier's change between two metals on one substrate": "an error of 0.44 eV, against a bar of 0.40 and 0.38 for predicting no change", "work of separation": "an error in a change of 1.04 J/m², against a bar of 0.45 and 0.54 for predicting no change"}}, "known_limit": "Against measurements of liquid metals on crystals with a gap, this method's works of separation did worse than predicting no change. They are those of ideal, clean faces, and can be many times the measured ones, above all on diamond, SiC and nitrides.", "warnings": ["Nothing tests how far the two crystals would react in time, or whether this interface could be grown. Other faces, endings or oxygen contents can give very different values."], "caution": "Some of these results are doubtful; see the notes after them.", "substrate": {"formula": "BaTiO3", "space_group": "R3m", "lattice_lengths_A": [5.654, 5.654, 6.944], "face": "(11-20)", "cells_in_the_ending": 1, "outer_planes_before_relaxing": "O, BaTiO at 1.4 Å, O₂ at 2.8 Å (the cut goes through a plane of O₂, and leaves it partly filled, with O)", "on_the_relaxed_bare_face": "each element's outermost atom lies at a depth of 0.0 Å for O, 1.0 Å for Ba and 1.2 Å for Ti", "hse06_gap_eV": 3.67, "r2scan_rvv10_gap_without_spin_orbit_coupling_eV": 2.6, "spin_orbit_coupling_included": true, "bare_ionisation_energy_eV": 7.01, "bare_electron_affinity_eV": 3.35}, "film": {"formula": "YSi2", "space_group": "I4_1/amd", "lattice_lengths_A": [3.953, 3.953, 14.593], "face": "(001)", "cells_in_the_ending": 1, "outer_planes_before_relaxing": "Si, Y at 1.2 Å, Si at 2.4 Å", "on_the_relaxed_bare_face": "each element's outermost atom lies at a depth of 0.0 Å for Si and 1.2 Å for Y", "note": "The lattice lengths are the unstrained crystal's, and the bare levels the strained film's.", "bare_work_function_eV": 4.5}, "fit": "3 cells of YSi₂(001) on 2 of BaTiO₃(11-20), with [010] along [1-10-1], in 45.3 Å² and 106 atoms; the film is strained by +1.2% and −4.5% in the plane and +2.5% along its normal", "values": {"electron_barrier_eV": 0.21, "hole_barrier_eV": 3.45, "work_of_separation_J_per_m2": 1.07, "shortest_distance_across_A": 1.69, "interface_dipole_eV": 0.94}, "standard_errors": {"electron_barrier_eV": 0.2, "hole_barrier_eV": 0.2, "interface_dipole_eV": 0.2}, "definitions": {"electron_barrier_eV": "The substrate's conduction edge less the Fermi level.", "hole_barrier_eV": "The Fermi level less the substrate's valence edge.", "work_of_separation_J_per_m2": "The energy to part the interface into two relaxed slabs, with the film still strained.", "shortest_distance_across_A": "The shortest distance between an atom of the substrate and one of the film.", "interface_dipole_eV": "How far joining raises the film's levels against the substrate's, from where a common vacuum level puts them.", "standard_errors": "Rough allowances for tied endings, a field in a slab, charge in r²SCAN's bands or a semimetal's gap on the k-mesh. They aren't statistical, and leave out the method's own error."}, "search": ["the learned potential PET-MAD, with D3's dispersion, relaxed 32 placings, and has a work of separation of 1.15 J/m² for this one", "BaTiO₃ ends, before relaxing and in one cell of its face, in O, BaTiO at 1.4 Å, O₂ at 2.8 Å (the cut goes through a plane of O₂, and leaves it partly filled, with O)", "YSi₂ ends, before relaxing and in one cell of its face, in Si, Y at 1.2 Å, Si at 2.4 Å"], "other_endings": [], "bonding": "shortest distance across 1.69 Å (Si–O, the film's atom first); contacts within 1.17 times their covalent radii and 0.7 Å of both atoms' shortest: Si–O 4.4 per nm² at 1.69–1.70 Å, Si–Ba 4.4 per nm² at 3.66–3.69 Å", "structure": {"cell_A": [[4.002, 0.0, 0.0], [0.031, 11.329, 0.0], [0.0, 0.0, 48.0]], "symbols": "O Ba Ti O O O Ba Ti O O O Ba Ti O O O Ba Ti O O O Ba Ti O O O Ba Ti O O O Ba Ti O O O Ba Ti O O O Ba Ti O O O Ba Ti O O O Ba Ti O O O Ba Ti O O O Ba Ti O O O Ba Ti O O Si Y Si Si Y Si Si Y Si Si Y Si Si Y Si Si Y Si Si Y Si Si Y Si Si Y Si Si Y Si Si Y Si Si Y Si", "substrate_atoms": 70, "positions_from_the_learned_potential_A": [[1.98, 4.23, 6.76], [4.0, 5.64, 7.79], [2.0, 3.03, 8.01], [3.96, 2.67, 7.93], [1.97, 4.16, 9.42], [1.96, 1.24, 9.27], [4.01, 2.82, 10.79], [2.06, 0.08, 10.73], [3.94, 5.61, 10.74], [1.96, 1.34, 12.15], [1.97, 4.17, 12.19], [4.01, 5.66, 13.58], [2.05, 2.89, 13.58], [3.94, 2.77, 13.58], [1.97, 4.17, 14.98], [1.96, 1.34, 15.02], [4.01, 2.83, 16.41], [2.04, 0.05, 16.41], [3.95, 5.6, 16.41], [1.96, 1.34, 17.81], [1.97, 4.17, 17.84], [4.01, 5.66, 19.24], [2.05, 2.89, 19.24], [3.94, 2.77, 19.24], [1.97, 4.19, 20.67], [1.97, 1.34, 20.73], [0.01, 2.8, 21.99], [2.07, 11.32, 22.03], [3.93, 5.6, 22.15], [1.94, 1.22, 23.57], [1.96, 4.13, 23.46], [4.0, 5.56, 25.19], [2.06, 2.82, 24.66], [3.92, 2.63, 24.8], [1.93, 3.93, 26.19], [1.99, 9.9, 6.76], [4.01, 11.31, 7.79], [2.02, 8.7, 8.01], [3.98, 8.33, 7.93], [1.99, 9.82, 9.42], [1.97, 6.91, 9.27], [4.02, 8.49, 10.79], [2.07, 5.74, 10.73], [3.96, 11.28, 10.74], [1.98, 7.0, 12.15], [1.98, 9.83, 12.19], [4.03, 11.33, 13.58], [2.06, 8.55, 13.58], [3.96, 8.44, 13.58], [1.98, 9.83, 14.98], [1.98, 7.0, 15.02], [4.02, 8.49, 16.41], [2.05, 5.72, 16.41], [3.96, 11.27, 16.41], [1.98, 7.0, 17.81], [1.98, 9.83, 17.84], [4.03, 11.33, 19.24], [2.06, 8.55, 19.24], [3.96, 8.44, 19.24], [1.99, 9.85, 20.67], [1.98, 7.01, 20.77], [0.02, 8.43, 22.05], [2.07, 5.69, 22.1], [3.96, 11.24, 22.11], [1.95, 6.9, 23.67], [1.99, 9.76, 23.47], [4.01, 11.24, 24.96], [2.08, 8.52, 24.79], [3.93, 8.32, 24.93], [1.97, 9.84, 26.17], [3.97, 6.87, 41.24], [1.97, 4.99, 40.09], [3.98, 6.88, 38.94], [3.97, 4.99, 37.6], [1.97, 6.88, 36.44], [3.97, 4.99, 35.27], [1.97, 4.99, 34.04], [3.97, 6.88, 32.85], [1.97, 4.94, 31.69], [1.97, 6.88, 30.39], [3.96, 4.96, 29.42], [1.95, 3.37, 27.8], [3.96, 3.1, 41.24], [1.96, 1.21, 40.09], [3.96, 3.1, 38.94], [3.96, 1.21, 37.6], [1.96, 3.1, 36.44], [3.96, 1.22, 35.27], [1.96, 1.21, 34.04], [3.96, 3.09, 32.87], [1.96, 1.2, 31.71], [1.96, 3.05, 30.3], [3.96, 1.23, 29.03], [1.97, 10.47, 27.77], [3.98, 10.65, 41.24], [1.98, 8.77, 40.09], [3.99, 10.65, 38.94], [3.98, 8.77, 37.6], [1.98, 10.66, 36.44], [3.98, 8.77, 35.27], [1.98, 8.77, 34.04], [3.98, 10.66, 32.86], [1.98, 8.82, 31.67], [1.98, 10.71, 30.27], [3.98, 8.78, 29.3], [1.97, 6.81, 28.08]], "relaxed_positions_A": [[1.98, 4.23, 6.76], [4.0, 5.64, 7.79], [2.0, 3.03, 8.01], [3.96, 2.67, 7.93], [1.97, 4.16, 9.42], [1.96, 1.24, 9.27], [4.01, 2.82, 10.79], [2.06, 0.08, 10.73], [3.94, 5.61, 10.74], [1.96, 1.34, 12.15], [1.97, 4.17, 12.19], [4.01, 5.66, 13.58], [2.05, 2.89, 13.58], [3.94, 2.77, 13.58], [1.97, 4.17, 14.98], [1.96, 1.34, 15.02], [4.01, 2.83, 16.41], [2.04, 0.05, 16.41], [3.95, 5.6, 16.41], [1.96, 1.34, 17.81], [1.97, 4.17, 17.84], [4.01, 5.66, 19.24], [2.05, 2.89, 19.24], [3.94, 2.77, 19.24], [1.97, 4.2, 20.66], [1.97, 1.35, 20.72], [0.0, 2.78, 22.0], [2.06, 11.31, 22.02], [3.94, 5.6, 22.14], [1.94, 1.23, 23.58], [1.97, 4.12, 23.45], [3.99, 5.57, 25.16], [2.05, 2.82, 24.67], [3.92, 2.64, 24.82], [1.94, 3.95, 26.18], [1.99, 9.9, 6.76], [4.01, 11.31, 7.79], [2.02, 8.7, 8.01], [3.98, 8.33, 7.93], [1.99, 9.82, 9.42], [1.97, 6.91, 9.27], [4.02, 8.49, 10.79], [2.07, 5.74, 10.73], [3.96, 11.28, 10.74], [1.98, 7.0, 12.15], [1.98, 9.83, 12.19], [4.03, 11.33, 13.58], [2.06, 8.55, 13.58], [3.96, 8.44, 13.58], [1.98, 9.83, 14.98], [1.98, 7.0, 15.02], [4.02, 8.49, 16.41], [2.05, 5.72, 16.41], [3.96, 11.27, 16.41], [1.98, 7.0, 17.81], [1.98, 9.83, 17.84], [4.03, 11.33, 19.24], [2.06, 8.55, 19.24], [3.96, 8.44, 19.24], [1.99, 9.86, 20.65], [1.98, 7.03, 20.75], [0.02, 8.43, 22.05], [2.06, 5.68, 22.08], [3.96, 11.24, 22.1], [1.95, 6.9, 23.66], [1.98, 9.76, 23.46], [4.0, 11.24, 24.94], [2.07, 8.51, 24.79], [3.93, 8.34, 24.9], [1.96, 9.87, 26.16], [3.97, 6.9, 41.31], [1.97, 5.02, 40.16], [3.97, 6.9, 39.01], [3.96, 5.02, 37.67], [1.97, 6.91, 36.5], [3.96, 5.02, 35.34], [1.96, 5.02, 34.11], [3.97, 6.91, 32.87], [1.96, 4.97, 31.71], [1.96, 6.91, 30.34], [3.96, 4.99, 29.48], [1.95, 3.47, 27.8], [3.96, 3.12, 41.31], [1.96, 1.24, 40.16], [3.96, 3.13, 39.01], [3.95, 1.24, 37.67], [1.96, 3.13, 36.5], [3.95, 1.24, 35.34], [1.95, 1.24, 34.11], [3.96, 3.13, 32.93], [1.95, 1.22, 31.72], [1.95, 3.06, 30.3], [3.95, 1.27, 28.97], [1.97, 10.48, 27.74], [3.98, 10.68, 41.31], [1.98, 8.79, 40.16], [3.98, 10.68, 39.01], [3.98, 8.79, 37.67], [1.98, 10.68, 36.5], [3.97, 8.79, 35.34], [1.97, 8.79, 34.11], [3.98, 10.67, 32.9], [1.97, 8.85, 31.65], [1.97, 10.74, 30.23], [3.97, 8.79, 29.28], [1.96, 6.77, 28.0]], "largest_force_eV_per_A": 0.021}, "notes_on_the_results": {"warnings": ["BaTiO₃'s bare levels, and so the dipole, are those of its partly filled plane, and may be far from a real surface's. So may the line-up, where the crystals hardly bond.", "The Fermi level has reached r²SCAN's own conduction band, whose carriers hold it back, so the barriers are less sure. The edges are read just behind the relaxed atoms."]}, "run_times": ["structure search with the learned potential PET-MAD and D3 (106 atoms): 199 s on 16 vCPUs (AMD EPYC).", "r²SCAN+rVV10 potentials and edges of a bulk crystal in our DFT code (5 atoms): 8 s on 16 vCPUs (Intel Xeon).", "HSE06 band edges of a bulk crystal in our DFT code (5 atoms): 6 s on 16 vCPUs (AMD EPYC).", "r²SCAN+rVV10 relaxation of a slab in our DFT code, 3 runs (36 to 106 atoms): 32 to 227 s each on 16 vCPUs (AMD EPYC).", "r²SCAN+rVV10 single point of a slab in our DFT code, 3 runs (36 to 106 atoms): 27 to 481 s each on 16 vCPUs (AMD EPYC)."]}